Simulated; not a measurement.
{"material": "Pmmn Cu₃Sn(100) on C2/c SnNb₂O₆(100)", "family": "metals on semiconductors and insulators", "design": {"substrate": "SnNb2O6", "film": "Cu3Sn", "fit": 1}, "method": "One abrupt interface between two stoichiometric slabs in vacuum, at 0 K, with the film strained to the substrate. Indices are on the axes of each space group's standard setting. Each crystal was relaxed beforehand in r²SCAN+rVV10 in VASP. The learned potential PET-MAD ranked its faces and endings, and with D3 chose the arrangement, and but for magnetic metals and some other magnets set the film's thinning and inner displacements and each slab's far face, which DFT holds as they are. r²SCAN+rVV10 in our DFT code (PAW, 480 eV, dipole correction) relaxed up to 6 Å on each side of the interface, and the same atoms of each slab alone, for up to three pairs of endings. The values are those of the pair with the highest work of separation less the cost of its two cuts, which is the potential's less what the bare slabs gain in DFT. Band edges are those of the unstrained bulk crystals in HSE06, plus any spin–orbit shift from r²SCAN in VASP, lined up by the atoms' potentials in each slab's middle, and followed to the interface along any field there.", "check_against_measurements": {"summary": "The barriers were compared with published measurements on 249 pairs, whatever face was measured and with a pair's two barriers related by its measured gap, and were 0.45 eV off for electrons and 0.53 for holes (root mean square), with the largest misses on wide gaps. Their differences between two substrates under one metal beat predicting none, though for electrons only narrowly without the gaps of over 5 eV, but those between two metals on one substrate didn't: they were 0.44 eV off against 0.38, though 70% of those measured at 0.2 eV or more had the right sign. The works were compared with those of 62 pairs, mostly from liquid drops on ceramics or glass and then raised by 28% (the median by which the solid metals' calculated surface energies exceed their liquids' measured surface tensions), and were 0.76 J/m² too high on average, most of all on nitrides, SiC and diamond, and their differences were worse than predicting none (1.04 against 0.54 J/m²). The dipole is unchecked. Where two metals' barriers were calculated to differ by 0.65 eV or more, the measured difference was typically a third of that, so a ranking of metals is the calculation's, and may not hold in real contacts. The 25 electron barriers that were calculated at 0.6 eV or less, with 1.5 eV or more for holes, were 0.5 eV too low on average. About a fifth of the library was added after this comparison: most of its magnets, ordered alloys and semimetals, every crystal of over 24 atoms, and those with Pr, Nd or a noble gas. Eleven electron barriers with those metals, seven of them Cr's, were then 0.77 eV off, or 0.43 without Cr on BN, which was 2.2 eV too low. Three more were stopped unfinished.", "properties": {"electron barrier": {"bar": "missed, with an error in a change of substrate of 0.63 eV, against a bar of 0.40 and 1.31 for predicting no change", "least_change_taken_as_resolved": "0.65 eV"}, "hole barrier": {"bar": "missed, with an error in a change of substrate of 0.80 eV, against a bar of 0.40 and 1.71 for predicting no change", "least_change_taken_as_resolved": "0.8 eV"}}, "failed": {"a barrier's change between two metals on one substrate": "an error of 0.44 eV, against a bar of 0.40 and 0.38 for predicting no change", "work of separation": "an error in a change of 1.04 J/m², against a bar of 0.45 and 0.54 for predicting no change"}}, "known_limit": "Against measurements of liquid metals on crystals with a gap, this method's works of separation did worse than predicting no change. They are those of ideal, clean faces, and can be many times the measured ones, above all on diamond, SiC and nitrides. Our DFT code often warns that a k-mesh, which is shifted off Γ, lacks the crystal's symmetry. For 107 bulk crystals with that warning, the HSE06 gaps were within 0.1 eV of VASP's. Its effect on the slabs is untested.", "warnings": ["Nothing tests how far the two crystals would react in time, or whether this interface could be grown. Other faces, endings or oxygen contents can give very different values."], "caution": "Some of these results are doubtful; see the notes after them.", "substrate": {"formula": "SnNb2O6", "space_group": "C2/c", "lattice_lengths_A": [17.081, 4.876, 5.55], "face": "(100)", "cells_in_the_ending": 1, "outer_planes_before_relaxing": "Sn, O₂ at 1.2 Å, O₂ at 2.4 Å, Nb₂ at 2.9 Å (the cut goes through a plane of Sn₂, and leaves it partly filled, with Sn)", "on_the_relaxed_bare_face": "each element's outermost atom lies at a depth of 0.0 Å for Sn, 0.8 Å for O and 2.4 Å for Nb", "hse06_gap_eV": 2.48, "r2scan_rvv10_gap_without_spin_orbit_coupling_eV": 1.91, "spin_orbit_coupling_included": true, "bare_ionisation_energy_eV": 5.57, "bare_electron_affinity_eV": 3.09}, "film": {"formula": "Cu3Sn", "space_group": "Pmmn", "lattice_lengths_A": [4.282, 5.459, 4.757], "face": "(100)", "cells_in_the_ending": 1, "outer_planes_before_relaxing": "Cu₃Sn, Cu₃Sn at 2.1 Å", "on_the_relaxed_bare_face": "each element's outermost atom lies at a depth of 0.0 Å for Sn and 0.3 Å for Cu", "note": "The lattice lengths are the unstrained crystal's, and the bare levels the strained film's.", "bare_work_function_eV": 4.73}, "fit": "1 cell of Cu₃Sn(100) on 1 of SnNb₂O₆(100), with [001] along [010], in 27.1 Å² and 78 atoms; the film is strained by +2.5% and +1.7% in the plane and −1.7% along its normal", "values": {"electron_barrier_eV": 0.7, "hole_barrier_eV": 1.78, "work_of_separation_J_per_m2": 0.76, "shortest_distance_across_A": 2.62, "interface_dipole_eV": 0.94}, "standard_errors": {}, "definitions": {"electron_barrier_eV": "The substrate's conduction edge less the Fermi level.", "hole_barrier_eV": "The Fermi level less the substrate's valence edge.", "work_of_separation_J_per_m2": "The energy to part the interface into two relaxed slabs, with the film still strained.", "shortest_distance_across_A": "The shortest distance between an atom of the substrate and one of the film.", "interface_dipole_eV": "How far joining raises the film's levels against the substrate's, from where a common vacuum level puts them."}, "search": ["the learned potential PET-MAD, with D3's dispersion, relaxed 32 placings, and has a work of separation of 0.89 J/m² for this one", "SnNb₂O₆ ends, before relaxing and in one cell of its face, in Sn, O₂ at 1.2 Å, O₂ at 2.4 Å, Nb₂ at 2.9 Å (the cut goes through a plane of Sn₂, and leaves it partly filled, with Sn)", "Cu₃Sn ends, before relaxing and in one cell of its face, in Cu₃Sn, Cu₃Sn at 2.1 Å"], "other_endings": [], "bonding": "shortest distance across 2.62 Å (Cu–Sn, the film's atom first); contacts within 1.17 times their covalent radii and 0.7 Å of both atoms' shortest: Cu–Sn 11.1 per nm² at 2.62–3.05 Å", "structure": {"cell_A": [[4.876, 0.0, 0.0], [0.0, 5.55, 0.0], [0.0, 0.0, 51.2]], "symbols": "Sn O O O O Nb Nb O O O O Nb Nb O O O O Sn Sn O O O O Nb Nb O O O O Nb Nb O O O O Sn Sn O O O O Nb Nb O O O O Nb Nb O O O O Sn Cu Cu Cu Sn Cu Cu Cu Sn Cu Cu Cu Sn Cu Cu Cu Sn Cu Cu Cu Sn Cu Cu Cu Sn", "substrate_atoms": 54, "positions_from_the_learned_potential_A": [[1.0, 0.71, 6.84], [1.97, 4.57, 7.62], [2.61, 1.7, 7.74], [0.11, 2.81, 8.79], [4.8, 0.15, 8.69], [1.27, 4.15, 9.25], [3.53, 1.46, 9.29], [2.19, 0.39, 10.18], [2.71, 3.18, 10.15], [0.25, 4.39, 11.15], [4.6, 1.6, 11.21], [1.17, 0.62, 12.06], [3.71, 3.4, 12.06], [2.24, 2.05, 12.51], [2.64, 4.83, 12.51], [0.39, 0.19, 13.71], [4.49, 2.97, 13.71], [3.74, 1.09, 14.95], [1.14, 3.86, 14.95], [4.49, 4.76, 16.19], [0.39, 1.98, 16.19], [2.64, 2.9, 17.38], [2.24, 0.12, 17.38], [3.71, 4.33, 17.84], [1.17, 1.55, 17.84], [4.57, 0.59, 18.69], [0.31, 3.37, 18.69], [2.75, 4.51, 19.75], [2.13, 1.73, 19.75], [3.61, 0.77, 20.6], [1.27, 3.55, 20.6], [4.67, 2.2, 21.05], [0.2, 4.98, 21.05], [2.83, 0.34, 22.25], [2.05, 3.12, 22.25], [1.3, 1.24, 23.49], [3.58, 4.01, 23.49], [2.05, 4.91, 24.72], [2.83, 2.13, 24.72], [0.2, 3.05, 25.92], [4.67, 0.27, 25.92], [1.28, 4.47, 26.38], [3.61, 1.7, 26.36], [2.19, 0.69, 27.31], [2.72, 3.49, 27.25], [0.26, 4.7, 28.26], [4.6, 1.92, 28.28], [1.19, 0.97, 29.14], [3.78, 3.65, 29.13], [2.34, 2.29, 29.68], [2.52, 4.94, 29.79], [0.44, 0.5, 30.78], [4.73, 3.38, 30.69], [1.42, 4.39, 31.55], [1.39, 1.6, 44.02], [3.5, 0.11, 44.04], [3.5, 3.09, 44.04], [1.08, 4.38, 44.36], [4.3, 4.38, 42.0], [1.97, 0.15, 42.02], [1.97, 3.05, 42.02], [4.41, 1.6, 42.05], [1.34, 1.6, 39.96], [3.51, 0.18, 39.94], [3.51, 3.02, 39.94], [1.08, 4.37, 39.89], [4.16, 4.37, 37.83], [2.02, 0.27, 37.84], [2.02, 2.93, 37.84], [4.45, 1.6, 37.87], [1.24, 1.61, 35.74], [3.54, 0.24, 35.78], [3.52, 2.93, 35.76], [1.11, 4.37, 35.77], [4.13, 4.37, 33.79], [2.06, 0.31, 33.73], [2.01, 2.91, 33.65], [4.43, 1.58, 33.43]], "relaxed_positions_A": [[1.0, 0.71, 6.84], [1.97, 4.57, 7.62], [2.61, 1.7, 7.74], [0.11, 2.81, 8.79], [4.8, 0.15, 8.69], [1.27, 4.15, 9.25], [3.53, 1.46, 9.29], [2.19, 0.39, 10.18], [2.71, 3.18, 10.15], [0.25, 4.39, 11.15], [4.6, 1.6, 11.21], [1.17, 0.62, 12.06], [3.71, 3.4, 12.06], [2.24, 2.05, 12.51], [2.64, 4.83, 12.51], [0.39, 0.19, 13.71], [4.49, 2.97, 13.71], [3.74, 1.09, 14.95], [1.14, 3.86, 14.95], [4.49, 4.76, 16.19], [0.39, 1.98, 16.19], [2.64, 2.9, 17.38], [2.24, 0.12, 17.38], [3.71, 4.33, 17.84], [1.17, 1.55, 17.84], [4.57, 0.59, 18.69], [0.31, 3.37, 18.69], [2.75, 4.51, 19.75], [2.13, 1.73, 19.75], [3.61, 0.77, 20.6], [1.27, 3.55, 20.6], [4.67, 2.2, 21.05], [0.2, 4.98, 21.05], [2.83, 0.34, 22.25], [2.05, 3.12, 22.25], [1.3, 1.24, 23.49], [3.58, 4.01, 23.49], [2.05, 4.91, 24.72], [2.83, 2.13, 24.72], [0.2, 3.05, 25.92], [4.67, 0.27, 25.92], [1.28, 4.46, 26.39], [3.61, 1.7, 26.37], [2.19, 0.68, 27.3], [2.72, 3.48, 27.24], [0.26, 4.69, 28.24], [4.61, 1.91, 28.26], [1.18, 0.95, 29.14], [3.77, 3.64, 29.16], [2.36, 2.26, 29.66], [2.52, 4.92, 29.81], [0.41, 0.48, 30.75], [4.75, 3.34, 30.67], [1.38, 4.41, 31.62], [1.35, 1.62, 44.08], [3.46, 0.13, 44.1], [3.46, 3.11, 44.1], [1.04, 4.4, 44.42], [4.26, 4.39, 42.06], [1.93, 0.17, 42.08], [1.94, 3.07, 42.08], [4.37, 1.62, 42.11], [1.31, 1.62, 40.02], [3.47, 0.2, 40.01], [3.47, 3.04, 40.01], [1.04, 4.39, 39.95], [4.13, 4.39, 37.87], [2.0, 0.28, 37.91], [2.01, 2.94, 37.91], [4.42, 1.62, 37.94], [1.22, 1.63, 35.8], [3.51, 0.28, 35.82], [3.49, 2.94, 35.78], [1.1, 4.39, 35.83], [4.14, 4.4, 33.82], [2.02, 0.32, 33.77], [2.0, 2.92, 33.7], [4.4, 1.6, 33.47]], "largest_force_eV_per_A": 0.044}, "notes_on_the_results": {"warnings": ["SnNb₂O₆'s bare levels, and so the dipole, are those of its partly filled plane, and may be far from a real surface's. So may the line-up, where the crystals hardly bond."]}, "run_times": ["structure search with the learned potential PET-MAD and D3 (78 atoms): 191 s on 16 vCPUs (AMD EPYC).", "r²SCAN+rVV10 potentials and edges of a bulk crystal in our DFT code (18 atoms): 25 s on 16 vCPUs (Intel Xeon).", "HSE06 band edges of a bulk crystal in our DFT code (18 atoms): 12 s on 60 vCPUs (AMD EPYC).", "r²SCAN+rVV10 relaxation of a slab in our DFT code, 3 runs (24 to 78 atoms): 51 to 358 s each on 16 vCPUs (Intel Xeon).", "r²SCAN+rVV10 single point of a slab in our DFT code, 3 runs (24 to 78 atoms): 59 to 310 s each on 16 vCPUs (Intel Xeon)."]}